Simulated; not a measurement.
{"formula": "Sr3ScIrO6", "space_group": "R-3c", "property": "lattice thermal conductivity", "of": {"temperature_K": 600}, "method": {"name": "the phonons' Boltzmann equation with three-phonon, four-phonon and isotope scattering, and wave-like tunnelling between branches, on forces from r²SCAN", "program": "The DFT code, phono3py 4.13 and FourPhonon 1.3, with our own scripts for the force constants", "known_error": "In our test of r²SCAN near 300 K on 44 crystals that are bonded in three dimensions, it lay typically 13% above single crystals' measured values and 50% above polycrystals', and one in ten was off by a factor of 2."}, "notes": ["The crystal is taken as perfectly ordered, and any mixing of its elements on one kind of site, as in a solid solution, would usually lower the conductivity, and greatly if their masses differ widely.", "The conductivity is a mean over directions, for the perfect lattice as it is at 0 K, whether or not that survives to this temperature.", "The force constants were fitted to the forces in 64 randomly displaced supercells, with Born charges found by perturbation theory with r²SCAN.", "The strongest bonds set the cubic forces' share, which says little of a loosely held atom.", "The carriers' medians are weighted by the heat that each mode carries, and that of the free path needn't be the product of the other two. These medians follow whichever modes still carry the heat, so more scattering can raise them.", "Branches are counted from the lowest at each wavevector.", "The phonons' mesh has 375 wavevectors, and a listed mode's share of the heat is that of all its equivalent wavevectors together. The modes nearest Γ also stand for the longer waves that the mesh misses, so their shares, and those of the lowest frequencies, depend on the mesh.", "Tunnelling between branches is in the conductivity, and is left out of the shares of the heat and of the medians.", "Wavevectors q are in the reciprocal axes of the conventional cell.", "The values leave out spin–orbit coupling.", "The remaining notes are on the crystal's structure and ground state.", "In our tests on compounds of Rh, Ir, Pd, Pt or Au with oxygen or a halogen, the gap in r²SCAN was typically 30 to 50% narrower than HSE06's, which may itself be too wide.", "With spin–orbit coupling a gap in r²SCAN is usually too narrow, so it needn't be nearer the real one than the gap without."], "structure": {"cell": {"a": 9.674, "c": 11.141}, "sites": [["Sr", "18e", 0.3692, 0, 0.25], ["Sc", "6a", 0, 0, 0.25], ["Ir", "6b", 0, 0, 0], ["O", "36f", 0.0198, 0.1731, 0.3799]], "relaxed_in": "r²SCAN", "starting_structure": "a guess, made by putting other elements into another crystal's structure, and relaxing or resizing it with learned potentials"}, "values": {"conductivity_W_per_m_K": 3.2, "conductivity_by_axis_W_per_m_K": {"a": 2.5, "b": 2.5, "c": 4.6}, "isotopically_pure_conductivity_W_per_m_K": 3.2, "conductivity_in_100_nm_grains_W_per_m_K": 2.7, "conductivity_by_axis_within_one_100_nm_grain_W_per_m_K": {"a": 2.1, "b": 2.1, "c": 3.9}, "frequency_below_which_heat_is_carried_in_100_nm_grains_cm-1": {"50%": 85, "90%": 276}, "percent_of_heat_by_the_lowest_three_branches_in_100_nm_grains": 58, "lattice_thermal_diffusivity_mm2_per_s": 1.1, "isochoric_heat_capacity_MJ_per_m3_K": 2.87, "heat_carriers": {"median_free_path_nm": 11, "median_speed_km_per_s": 3.0, "median_lifetime_ps": 3.4, "percent_of_heat_capacity_that_carries_half_the_heat": 1.3}, "frequency_below_which_heat_is_carried_cm-1": {"50%": 77, "90%": 263}, "percent_of_heat_by_frequency_cm-1": {"0 to 50": 30, "50 to 100": 38, "100 to 150": 13, "150 to 200": 7, "200 to 250": 2, "250 to 300": 4, "300 to 350": 1, "350 to 400": 1, "over 400": 4}, "percent_of_heat_by_branch": {"1": 18, "2": 22, "3": 25, "4": 5, "5": 4, "6": 0, "7 to 66": 26}, "modes_that_carry_the_most_heat": [{"branch": 3, "at": "q = (1/5, 0, 0)", "equivalent_wavevectors": 6, "frequency_cm-1": 44, "speed_km_per_s": 5.4, "lifetime_ps": 9.6, "percent_of_heat": 4.5}, {"branch": 3, "at": "q = (0, 0, 1/5)", "equivalent_wavevectors": 2, "frequency_cm-1": 38, "speed_km_per_s": 6.2, "lifetime_ps": 27, "percent_of_heat": 4.1}, {"branch": 3, "at": "q = (0, 1/5, 1/5)", "equivalent_wavevectors": 6, "frequency_cm-1": 54, "speed_km_per_s": 5.3, "lifetime_ps": 7.2, "percent_of_heat": 2.6}, {"branch": 3, "at": "q = (1/5, 0, 1/5)", "equivalent_wavevectors": 6, "frequency_cm-1": 57, "speed_km_per_s": 5.4, "lifetime_ps": 6.5, "percent_of_heat": 2.4}, {"branch": 2, "at": "q = (1/5, 0, 1/5)", "equivalent_wavevectors": 6, "frequency_cm-1": 34, "speed_km_per_s": 3.4, "lifetime_ps": 15, "percent_of_heat": 2.3}, {"branch": 2, "at": "q = (1/5, 0, 0)", "equivalent_wavevectors": 6, "frequency_cm-1": 24, "speed_km_per_s": 3.1, "lifetime_ps": 15, "percent_of_heat": 2.3}, {"branch": 2, "at": "q = (0, 1/5, 1/5)", "equivalent_wavevectors": 6, "frequency_cm-1": 35, "speed_km_per_s": 3.5, "lifetime_ps": 14, "percent_of_heat": 2.1}, {"branch": 1, "at": "q = (1/5, 0, 0)", "equivalent_wavevectors": 6, "frequency_cm-1": 24, "speed_km_per_s": 3.0, "lifetime_ps": 14, "percent_of_heat": 2.0}], "heat_capacity_weighted_anharmonic_linewidth_percent_of_frequency": 3.4, "cubic_forces_at_classical_thermal_displacements_percent_of_harmonic": 21, "four_phonon_percent_of_heat_carrying_phonons_scattering": 10, "tunnelling_percent_of_conductivity": 16}, "ground_state": {"method": "r²SCAN", "program": "dft", "energy_above_hull_meV_per_atom": 0, "magnetic_order": "none"}, "notes_on_the_results": {"notes": ["The conductivity would be 10% higher without four-phonon scattering, and unchanged in the relaxation-time approximation.", "Our own correction for the longest sound waves, which phono3py's mesh samples poorly, gives 9% of the conductivity.", "The grains' walls are taken to scatter every phonon. The conductivity in grains includes 0.53 W/(m K) of tunnelling, which was calculated again with the walls' scattering added to the modes' widths. The values by axis within one grain include tunnelling.", "Tunnelling isn't calculated again for the mean values without four-phonon scattering and with one isotope of each element, but is held at 0.53 W/(m K).", "By the fitted force constants, the lowest optical mode at Γ is 115 cm⁻¹, with 95% of its kinetic energy on Sr; and the lowest mode of the waves that double the cell, at q = (1/2, 0, 1/2), is 71 cm⁻¹, moving the atoms mostly perpendicular to c, with 45% of its kinetic energy on Sr, 32% on Ir and 16% on O. A mode can be low because its atoms are heavy, so these shares needn't show which atom is held most loosely.", "A separate calculation of its harmonic spectrum, by frozen waves, found no imaginary mode at its own wavevectors."]}, "run_times": {"this_property": ["Drawing of randomly displaced supercells: 3 s on 4 vCPUs (AMD EPYC).", "r²SCAN single point, 56 runs: from 11 s (110 atoms, 2 k-points) to 49 s (110 atoms, 2×2×2 k-mesh) on 16 vCPUs (AMD EPYC), summing to 17 min.", "r²SCAN single point, 12 runs (66 atoms, 4 k-points): 22 to 43 s each on 4 vCPUs, summing to 5.9 min.", "r²SCAN DFPT permittivity and Born charges with their ground state (22 atoms, 54 k-points, further k-points of its own for the field's response): 18 s on 16 vCPUs (AMD EPYC).", "phono3py and FourPhonon, phonon Boltzmann transport with three-phonon scattering and randomly sampled four-phonon processes, after a fit of force constants to given forces (22 atoms, 375 three-phonon q-points): 4.2 min on 16 vCPUs (AMD EPYC).", "Together these used 6.0 vCPU-hours."]}}